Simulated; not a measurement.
{"formula": "Ba3MgRh2O9", "space_group": "P6_3/mmc", "property": "Bader charges", "method": {"name": "r²SCAN, with Bader's analysis of the density", "program": "our DFT code", "known_error": "In our tests on over 100 crystals, our DFT code's and VASP's mean charges of an element differed by 0.01 e in the median, and by about 0.3 e at most, in perchlorates, where our DFT code's match a calculation with all the electrons."}, "notes": ["Sites are numbered by element in the order of the structure's list, and are given only where an element's atoms differ by 0.05 e or more.", "A Bader charge is not an oxidation state: in a salt it's usually smaller, and in an alloy it also counts how the atoms share the space.", "Our own script averages the atoms' charges, and gives any maximum of the density on a bond between two like atoms of a non-metal or metalloid to those atoms.", "Electrons between the atoms, as in an electride, count as an atom's unless the density has a maximum there.", "The remaining notes are on the crystal's structure and ground state.", "Without a U, r²SCAN can turn an insulating oxide or halide with moments into a metal.", "r²SCAN can give a metal moments that are too large, or that the real one lacks, and can choose the wrong order."], "caution": "The crystal's structure or ground state is in some doubt; see the notes after the results.", "structure": {"cell": {"a": 5.755, "c": 14.186}, "sites": [["Ba", "2b", 0, 0, 0.25], ["Ba", "4f", "1/3", "2/3", 0.0879], ["Mg", "2a", 0, 0, 0], ["Rh", "4f", "1/3", "2/3", 0.6545], ["O", "6h", 0.5171, 0.0342, 0.25], ["O", "12k", 0.1711, 0.3422, 0.5822]], "relaxed_in": "r²SCAN", "starting_structure": "a guess, made by putting other elements into another crystal's structure, and relaxing or resizing it with learned potentials"}, "values": {"mean_charges_e": {"Ba": 1.61, "Mg": 1.77, "Rh": 1.74, "O": -1.12}, "charges_of_unlike_sites_e": {"O1": -1.05, "O2": -1.15}, "mean_basin_volumes_Å3": {"Ba": 21.8, "Mg": 4.5, "Rh": 10.0, "O": 12.6}}, "ground_state": {"method": "r²SCAN", "program": "our DFT code", "energy_above_hull_meV_per_atom": 0, "magnetic_order": "antiferromagnetic", "kind_of_order_is_decided_in_this_method": false}, "notes_on_the_results": {"notes": ["The remaining notes are on the crystal's structure and ground state.", "The magnetic order is undecided, since the lowest states are too close to rank with confidence.", "In its magnetic order, a distortion shifts atoms by up to 0.02 Å, which is averaged out in the structure that is given.", "The ground state leaves out spin–orbit coupling, which is strong on Rh, and can change or remove the moments, and with them the order and any gap."]}, "run_times": {"this_property": ["Our DFT code, r²SCAN single point with Bader charges (60 atoms, 200 k-points, spin-polarised): 13 min on 16 vCPUs (AMD EPYC)."]}}